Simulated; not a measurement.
{"material": "Fm-3m TaC(100) on P-3m1 HfS₂(0001)", "family": "metals on semiconductors and insulators", "design": {"substrate": "HfS2", "film": "TaC", "fit": 1}, "method": "One abrupt interface between two stoichiometric slabs in vacuum, at 0 K, with the film strained to the substrate. Indices are on the axes of each space group's standard setting. Each crystal was relaxed beforehand in r²SCAN+rVV10 in VASP. The learned potential PET-MAD ranked its faces and endings, and with D3 chose the arrangement, and but for magnetic metals and some other magnets set the film's thinning and inner displacements and each slab's far face, which DFT holds as they are. r²SCAN+rVV10 in our DFT code (PAW, 480 eV, dipole correction) relaxed up to 6 Å on each side of the interface, and the same atoms of each slab alone, for up to three pairs of endings. The values are those of the pair with the highest work of separation less the cost of its two cuts, which is the potential's less what the bare slabs gain in DFT. Band edges are those of the unstrained bulk crystals in HSE06, plus any spin–orbit shift from r²SCAN in VASP, lined up by the atoms' potentials in each slab's middle, and followed to the interface along any field there.", "check_against_measurements": {"summary": "The barriers were compared with published measurements on 249 pairs, whatever face was measured and with a pair's two barriers related by its measured gap, and were 0.45 eV off for electrons and 0.53 for holes (root mean square), with the largest misses on wide gaps. Their differences between two substrates under one metal beat predicting none, though for electrons only narrowly without the gaps of over 5 eV, but those between two metals on one substrate didn't: they were 0.44 eV off against 0.38, though 70% of those measured at 0.2 eV or more had the right sign. The works were compared with those of 62 pairs, mostly from liquid drops on ceramics or glass and then raised by 28% (the median by which the solid metals' calculated surface energies exceed their liquids' measured surface tensions), and were 0.76 J/m² too high on average, most of all on nitrides, SiC and diamond, and their differences were worse than predicting none (1.04 against 0.54 J/m²). The dipole is unchecked. Where two metals' barriers were calculated to differ by 0.65 eV or more, the measured difference was typically a third of that, so a ranking of metals is the calculation's, and may not hold in real contacts. The 25 electron barriers that were calculated at 0.6 eV or less, with 1.5 eV or more for holes, were 0.5 eV too low on average. About a fifth of the library was added after this comparison: most of its magnets, ordered alloys and semimetals, every crystal of over 24 atoms, and those with Pr, Nd or a noble gas. Eleven electron barriers with those metals, seven of them Cr's, were then 0.77 eV off, or 0.43 without Cr on BN, which was 2.2 eV too low. Three more were stopped unfinished.", "properties": {"electron barrier": {"bar": "missed, with an error in a change of substrate of 0.63 eV, against a bar of 0.40 and 1.31 for predicting no change", "least_change_taken_as_resolved": "0.65 eV"}, "hole barrier": {"bar": "missed, with an error in a change of substrate of 0.80 eV, against a bar of 0.40 and 1.71 for predicting no change", "least_change_taken_as_resolved": "0.8 eV"}}, "failed": {"a barrier's change between two metals on one substrate": "an error of 0.44 eV, against a bar of 0.40 and 0.38 for predicting no change", "work of separation": "an error in a change of 1.04 J/m², against a bar of 0.45 and 0.54 for predicting no change"}}, "warnings": ["Nothing tests how far the two crystals would react in time, or whether this interface could be grown. Other faces, endings or oxygen contents can give very different values."], "caution": "Some of these results are doubtful; see the notes after them.", "substrate": {"formula": "HfS2", "space_group": "P-3m1", "lattice_lengths_A": [3.63, 3.63, 5.885], "face": "(0001)", "cells_in_the_ending": 1, "outer_planes_before_relaxing": "S, Hf at 1.4 Å, S at 2.9 Å", "on_the_relaxed_bare_face": "each element's outermost atom lies at a depth of 0.0 Å for S and 1.4 Å for Hf", "hse06_gap_eV": 1.85, "r2scan_rvv10_gap_without_spin_orbit_coupling_eV": 1.33, "spin_orbit_coupling_included": true, "bare_ionisation_energy_eV": 6.81, "bare_electron_affinity_eV": 4.96}, "film": {"formula": "TaC", "space_group": "Fm-3m", "lattice_lengths_A": [4.455, 4.455, 4.455], "face": "(100)", "cells_in_the_ending": 1, "outer_planes_before_relaxing": "TaC, TaC at 2.2 Å", "on_the_relaxed_bare_face": "each element's outermost atom lies at a depth of 0.0 Å for C and 0.2 Å for Ta", "note": "The lattice lengths are the unstrained crystal's, and the bare levels the strained film's.", "bare_work_function_eV": 3.64}, "fit": "8 cells of TaC(100) on 7 of HfS₂(0001), with [01-1] along [1-100], in 79.9 Å² and 180 atoms; the film is strained by +0.8% and −0.2% in the plane and +0.2% along its normal", "values": {"electron_barrier_eV": 0.22, "hole_barrier_eV": 1.63, "work_of_separation_J_per_m2": 0.95, "shortest_distance_across_A": 2.71, "interface_dipole_eV": -1.54}, "standard_errors": {"electron_barrier_eV": 0.2, "hole_barrier_eV": 0.2, "interface_dipole_eV": 0.2}, "definitions": {"electron_barrier_eV": "The substrate's conduction edge less the Fermi level.", "hole_barrier_eV": "The Fermi level less the substrate's valence edge.", "work_of_separation_J_per_m2": "The energy to part the interface into two relaxed slabs, with the film still strained.", "shortest_distance_across_A": "The shortest distance between an atom of the substrate and one of the film.", "interface_dipole_eV": "How far joining raises the film's levels against the substrate's, from where a common vacuum level puts them.", "standard_errors": "Rough allowances for tied endings, a field in a slab, charge in r²SCAN's bands or a semimetal's gap on the k-mesh. They aren't statistical, and leave out the method's own error."}, "search": ["the learned potential PET-MAD, with D3's dispersion, relaxed 32 placings, and has a work of separation of 0.94 J/m² for this one", "HfS₂ ends, before relaxing and in one cell of its face, in S, Hf at 1.4 Å, S at 2.9 Å", "TaC ends, before relaxing and in one cell of its face, in TaC, TaC at 2.2 Å"], "other_endings": [], "bonding": "shortest distance across 2.71 Å (Ta–S, the film's atom first); contacts within 1.17 times their covalent radii and 0.7 Å of both atoms' shortest: Ta–S 8.8 per nm² at 2.71–3.22 Å", "structure": {"cell_A": [[0.0, 6.287, 0.0], [-12.704, -3.144, 0.0], [0.0, 0.0, 48.0]], "symbols": "S Hf S S Hf S S Hf S S Hf S S Hf S S Hf S S Hf S S Hf S S Hf S S Hf S S Hf S S Hf S S Hf S S Hf S S Hf S S Hf S S Hf S S Hf S S Hf S S Hf S S Hf S S Hf S S Hf S S Hf S S Hf S S Hf S S Hf S S Hf S Ta C Ta C Ta C Ta C Ta C Ta C Ta C Ta C Ta C Ta C Ta C Ta C Ta C Ta C Ta C Ta C Ta C Ta C Ta C Ta C Ta C Ta C Ta C Ta C Ta C Ta C Ta C Ta C Ta C Ta C Ta C Ta C Ta C Ta C Ta C Ta C Ta C Ta C Ta C Ta C Ta C Ta C Ta C Ta C Ta C Ta C Ta C Ta C", "substrate_atoms": 84, "positions_from_the_learned_potential_A": [[-9.08, 1.04, 6.81], [-10.89, -0.01, 8.25], [-10.89, 2.09, 9.68], [-9.07, 1.05, 12.69], [-10.89, -0.0, 14.13], [-10.89, 2.1, 15.56], [-9.07, 1.05, 18.58], [-10.89, -0.0, 20.01], [-10.89, 2.1, 21.45], [-9.07, 1.04, 24.39], [-10.89, 0.0, 25.8], [-10.86, 2.1, 27.31], [-5.45, 1.04, 6.81], [-7.27, -0.01, 8.25], [-7.26, 2.09, 9.68], [-5.44, 1.05, 12.69], [-7.26, -0.0, 14.13], [-7.26, 2.1, 15.56], [-5.44, 1.05, 18.58], [-7.26, -0.0, 20.01], [-7.26, 2.1, 21.45], [-5.43, 1.04, 24.39], [-7.25, 0.0, 25.8], [-7.28, 2.1, 27.31], [-7.26, 4.18, 6.81], [-9.08, 3.13, 8.25], [-9.08, -1.06, 9.68], [-7.26, 4.19, 12.69], [-9.07, 3.14, 14.13], [-9.07, -1.05, 15.56], [-7.26, 4.19, 18.58], [-9.07, 3.14, 20.01], [-9.07, -1.05, 21.45], [-7.24, 4.19, 24.39], [-9.07, 3.15, 25.78], [-9.07, -1.05, 27.24], [-1.82, 1.04, 6.81], [-3.64, -0.01, 8.25], [-3.63, 2.09, 9.68], [-1.81, 1.05, 12.69], [-3.63, -0.0, 14.13], [-3.63, 2.1, 15.56], [-1.81, 1.05, 18.58], [-3.63, -0.0, 20.01], [-3.63, 2.1, 21.45], [-1.81, 1.05, 24.39], [-3.62, 0.01, 25.8], [-3.69, 2.09, 27.31], [-3.63, 4.18, 6.81], [-5.45, 3.13, 8.25], [-5.45, -1.06, 9.68], [-3.63, 4.19, 12.69], [-5.44, 3.14, 14.13], [-5.44, -1.05, 15.56], [-3.63, 4.19, 18.58], [-5.44, 3.14, 20.01], [-5.44, -1.05, 21.45], [-3.62, 4.2, 24.39], [-5.43, 3.15, 25.79], [-5.37, -1.05, 27.29], [-10.89, -2.1, 6.81], [-0.01, 6.27, 8.25], [-0.0, 2.09, 9.68], [-10.89, -2.1, 12.69], [0.0, 0.0, 14.13], [-0.0, 2.1, 15.56], [-10.89, -2.1, 18.58], [0.0, 0.0, 20.01], [-0.0, 2.1, 21.45], [-10.89, -2.09, 24.39], [-12.7, -3.13, 25.79], [-0.05, 2.09, 27.28], [-0.0, 4.18, 6.81], [-1.82, 3.13, 8.25], [-1.82, 5.23, 9.68], [-0.0, 4.19, 12.69], [-1.81, 3.14, 14.13], [-1.81, 5.24, 15.56], [-0.0, 4.19, 18.58], [-1.81, 3.14, 20.01], [-1.81, 5.24, 21.45], [-12.7, 1.05, 24.39], [-1.81, 3.15, 25.8], [-1.74, 5.24, 27.31], [-9.08, 0.54, 40.97], [-7.5, 2.11, 41.19], [-7.5, -1.04, 38.83], [-9.09, 0.54, 38.91], [-9.09, 0.54, 36.66], [-10.68, -1.04, 36.66], [-7.5, -1.04, 34.42], [-9.09, 0.53, 34.47], [-9.09, 0.59, 32.27], [-7.5, -1.04, 32.21], [-7.54, -1.03, 30.16], [-9.09, 0.54, 29.97], [-9.08, 3.68, 40.97], [-7.5, -1.03, 41.19], [-7.5, 2.11, 38.83], [-9.09, 3.68, 38.91], [-9.09, 3.68, 36.66], [-10.68, 2.11, 36.66], [-7.5, 2.1, 34.42], [-9.09, 3.68, 34.47], [-9.09, 3.62, 32.27], [-7.49, 2.11, 32.18], [-7.47, 2.11, 30.05], [-9.09, 3.68, 29.97], [-12.26, 0.54, 40.97], [-10.67, 2.11, 41.19], [-10.68, -1.04, 38.83], [-12.26, 0.54, 38.91], [-12.26, 0.54, 36.66], [-1.15, 2.11, 36.66], [-10.68, -1.03, 34.42], [-12.27, 0.54, 34.47], [-12.27, 0.58, 32.26], [-10.67, -1.04, 32.21], [-10.64, -1.03, 30.17], [-12.26, 0.54, 29.96], [-12.26, -2.6, 40.97], [-10.67, -1.03, 41.19], [-10.68, 2.11, 38.83], [-12.26, -2.61, 38.91], [-12.26, -2.61, 36.66], [-1.15, 5.25, 36.66], [-10.68, 2.1, 34.42], [-12.27, -2.61, 34.47], [-12.27, -2.65, 32.26], [-10.68, 2.11, 32.18], [-10.7, 2.11, 30.05], [-12.25, -2.61, 29.97], [-2.73, 3.68, 40.97], [-1.14, 5.25, 41.19], [-1.15, 2.11, 38.83], [-2.74, 3.68, 38.91], [-2.74, 3.68, 36.66], [-4.32, 2.11, 36.66], [-1.15, 2.1, 34.41], [-2.74, 3.68, 34.46], [-2.74, 3.69, 32.25], [-1.13, 2.11, 32.19], [-1.07, 2.11, 30.11], [-2.73, 3.68, 29.94], [-2.73, 0.54, 40.97], [-1.14, 2.11, 41.19], [-1.15, 5.25, 38.83], [-2.74, 0.54, 38.91], [-2.74, 0.54, 36.66], [-4.32, -1.04, 36.66], [-1.15, 5.25, 34.41], [-2.74, 0.54, 34.46], [-2.74, 0.53, 32.25], [-1.17, 5.25, 32.17], [-1.21, 5.26, 30.05], [-2.73, 0.54, 29.95], [-5.91, 3.68, 40.97], [-4.32, -1.03, 41.19], [-4.32, 2.11, 38.83], [-5.91, 3.68, 38.91], [-5.91, 3.68, 36.66], [-7.5, 2.11, 36.66], [-4.32, 2.11, 34.41], [-5.91, 3.68, 34.47], [-5.91, 3.64, 32.26], [-4.3, 2.11, 32.18], [-4.24, 2.11, 30.06], [-5.92, 3.68, 29.96], [-5.91, 0.54, 40.97], [-4.32, 2.11, 41.19], [-4.32, -1.04, 38.83], [-5.91, 0.54, 38.91], [-5.91, 0.54, 36.66], [-7.5, -1.04, 36.66], [-4.32, -1.04, 34.41], [-5.91, 0.53, 34.47], [-5.91, 0.58, 32.26], [-4.34, -1.04, 32.18], [-4.4, -1.03, 30.1], [-5.91, 0.54, 29.96]], "relaxed_positions_A": [[-9.08, 1.04, 6.81], [-10.89, -0.01, 8.25], [-10.89, 2.09, 9.68], [-9.07, 1.05, 12.69], [-10.89, 0.0, 14.13], [-10.89, 2.1, 15.56], [-9.07, 1.05, 18.58], [-10.89, 0.0, 20.01], [-10.89, 2.1, 21.45], [-9.07, 1.04, 24.44], [-10.89, 0.0, 25.87], [-10.86, 2.12, 27.35], [-5.45, 1.04, 6.81], [-7.27, -0.01, 8.25], [-7.26, 2.09, 9.68], [-5.44, 1.05, 12.69], [-7.26, 0.0, 14.13], [-7.26, 2.1, 15.56], [-5.44, 1.05, 18.58], [-7.26, 0.0, 20.01], [-7.26, 2.1, 21.45], [-5.44, 1.05, 24.43], [-7.25, 0.01, 25.87], [-7.28, 2.12, 27.35], [-7.26, 4.18, 6.81], [-9.08, 3.13, 8.25], [-9.08, -1.06, 9.68], [-7.26, 4.19, 12.69], [-9.07, 3.14, 14.13], [-9.07, -1.05, 15.56], [-7.26, 4.19, 18.58], [-9.07, 3.14, 20.01], [-9.07, -1.05, 21.45], [-7.25, 4.21, 24.42], [-9.07, 3.16, 25.81], [-9.06, -1.06, 27.31], [-1.82, 1.04, 6.81], [-3.64, -0.01, 8.25], [-3.63, 2.09, 9.68], [-1.81, 1.05, 12.69], [-3.63, 0.0, 14.13], [-3.63, 2.1, 15.56], [-1.81, 1.05, 18.58], [-3.63, 0.0, 20.01], [-3.63, 2.1, 21.45], [-1.81, 1.06, 24.42], [-3.62, 0.01, 25.84], [-3.69, 2.1, 27.34], [-3.63, 4.18, 6.81], [-5.45, 3.13, 8.25], [-5.45, -1.06, 9.68], [-3.63, 4.19, 12.69], [-5.44, 3.14, 14.13], [-5.44, -1.05, 15.56], [-3.63, 4.19, 18.58], [-5.44, 3.14, 20.01], [-5.44, -1.05, 21.45], [-3.62, 4.2, 24.42], [-5.44, 3.16, 25.82], [-5.36, -1.05, 27.33], [-10.89, -2.1, 6.81], [-0.01, 6.27, 8.25], [-0.0, 2.09, 9.68], [-10.89, -2.1, 12.69], [0.0, 0.0, 14.13], [0.0, 2.1, 15.56], [-10.89, -2.1, 18.58], [0.0, 0.0, 20.01], [0.0, 2.1, 21.45], [-10.89, -2.07, 24.42], [-12.7, -3.13, 25.82], [-0.06, 2.09, 27.33], [-0.0, 4.18, 6.81], [-1.82, 3.13, 8.25], [-1.82, 5.23, 9.68], [0.0, 4.19, 12.69], [-1.81, 3.14, 14.13], [-1.81, 5.24, 15.56], [0.0, 4.19, 18.58], [-1.81, 3.14, 20.01], [-1.81, 5.24, 21.45], [-12.69, 1.05, 24.43], [-1.82, 3.15, 25.84], [-1.74, 5.25, 27.34], [-9.08, 0.54, 40.98], [-7.5, 2.11, 41.2], [-7.5, -1.04, 38.85], [-9.09, 0.53, 38.92], [-9.09, 0.53, 36.68], [-10.67, -1.04, 36.68], [-7.49, -1.03, 34.41], [-9.09, 0.53, 34.47], [-9.09, 0.58, 32.25], [-7.5, -1.04, 32.21], [-7.53, -1.04, 30.14], [-9.09, 0.53, 30.0], [-9.08, 3.68, 40.98], [-7.5, -1.04, 41.2], [-7.5, 2.11, 38.85], [-9.09, 3.68, 38.92], [-9.09, 3.68, 36.68], [-10.67, 2.11, 36.68], [-7.5, 2.1, 34.42], [-9.09, 3.68, 34.48], [-9.09, 3.63, 32.25], [-7.49, 2.11, 32.21], [-7.48, 2.1, 30.06], [-9.09, 3.67, 30.01], [-12.26, 0.54, 40.98], [-10.67, 2.11, 41.2], [-10.67, -1.04, 38.85], [-12.26, 0.53, 38.92], [-12.26, 0.53, 36.68], [-1.15, 2.11, 36.68], [-10.68, -1.04, 34.41], [-12.27, 0.53, 34.47], [-12.26, 0.57, 32.24], [-10.67, -1.04, 32.21], [-10.65, -1.04, 30.14], [-12.26, 0.53, 30.0], [-12.26, -2.61, 40.98], [-10.67, -1.04, 41.2], [-10.67, 2.11, 38.85], [-12.26, -2.61, 38.92], [-12.26, -2.61, 36.68], [-1.15, 5.25, 36.68], [-10.67, 2.1, 34.43], [-12.26, -2.61, 34.47], [-12.27, -2.64, 32.24], [-10.68, 2.11, 32.21], [-10.69, 2.1, 30.06], [-12.26, -2.61, 30.0], [-2.73, 3.68, 40.98], [-1.14, 5.25, 41.2], [-1.15, 2.11, 38.85], [-2.73, 3.68, 38.92], [-2.73, 3.68, 36.68], [-4.32, 2.11, 36.68], [-1.15, 2.1, 34.41], [-2.74, 3.68, 34.47], [-2.73, 3.68, 32.23], [-1.14, 2.11, 32.2], [-1.09, 2.1, 30.09], [-2.74, 3.68, 29.99], [-2.73, 0.54, 40.98], [-1.14, 2.11, 41.2], [-1.15, 5.25, 38.85], [-2.73, 0.53, 38.92], [-2.73, 0.53, 36.68], [-4.32, -1.04, 36.68], [-1.14, 5.25, 34.42], [-2.73, 0.53, 34.47], [-2.74, 0.53, 32.23], [-1.16, 5.25, 32.2], [-1.19, 5.25, 30.06], [-2.73, 0.53, 29.99], [-5.91, 3.68, 40.98], [-4.32, -1.04, 41.2], [-4.32, 2.11, 38.85], [-5.91, 3.68, 38.92], [-5.91, 3.68, 36.68], [-7.5, 2.11, 36.68], [-4.33, 2.1, 34.42], [-5.91, 3.68, 34.47], [-5.91, 3.65, 32.24], [-4.31, 2.11, 32.2], [-4.28, 2.1, 30.06], [-5.92, 3.67, 30.0], [-5.91, 0.54, 40.98], [-4.32, 2.11, 41.2], [-4.32, -1.04, 38.85], [-5.91, 0.53, 38.92], [-5.91, 0.53, 36.68], [-7.5, -1.04, 36.68], [-4.31, -1.04, 34.41], [-5.91, 0.53, 34.47], [-5.91, 0.56, 32.24], [-4.33, -1.04, 32.2], [-4.38, -1.04, 30.09], [-5.91, 0.53, 29.99]], "largest_force_eV_per_A": 0.052}, "notes_on_the_results": {"known_limit": "Against measurements of liquid metals on crystals with a gap, this method's works of separation did worse than predicting no change. They are those of ideal, clean faces, and can be many times the measured ones, above all on diamond, SiC and nitrides. ", "warnings": ["The Fermi level has reached r²SCAN's own conduction band, whose carriers hold it back, so the barriers are less sure. The edges are read just behind the relaxed atoms."]}, "run_times": ["structure search with the learned potential PET-MAD and D3 (180 atoms): 163 s on 16 vCPUs (Intel Xeon).", "r²SCAN+rVV10 potentials and edges of a bulk crystal in our DFT code (3 atoms): 5 s on 16 vCPUs (AMD EPYC).", "HSE06 band edges of a bulk crystal in our DFT code (3 atoms): 8 s on 16 vCPUs (AMD EPYC).", "r²SCAN+rVV10 relaxation of a slab in our DFT code, 3 runs (84 to 180 atoms): 51 to 915 s each on 16 vCPUs (AMD EPYC).", "r²SCAN+rVV10 single point of a slab in our DFT code (180 atoms): 323 s on 60 vCPUs (AMD EPYC).", "r²SCAN+rVV10 single point of a slab in our DFT code, 2 runs (84 to 96 atoms): 101 to 159 s each on 16 vCPUs (AMD EPYC)."]}